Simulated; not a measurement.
{"formula": "Hf5Ir2In4", "space_group": "Pbam", "property": "orbital make-up of the electronic states", "method": {"name": "r²SCAN, with Löwdin's projections of the states", "program": "our DFT code", "known_error": "In our tests on 61 crystals, our DFT code and VASP agreed within 0.05 eV on a centre and 1 point on a share nine times in ten, but another choice of orbitals often changes a share by 10 to 60% of itself, and typically moves a centre by 0.1 eV, or by 0.3 for an early metal's d and 0.7 for a metal's p."}, "notes": ["Our DFT code projects the states on free atoms' orbitals, made orthogonal by Löwdin's method, and our own script averages over energy, so counts and shares are approximate.", "A shell's centre is the mean energy of the middle 80% of its filled states, over all its element's atoms, and its marks are the means around their 10% and 90% points. Its count includes its share of the bonds, so a formally empty shell has one too.", "Energies are from the Fermi level, and states are counted down to −12 eV, or −17 for Hf 5d, In 5s and In 5p. A shell may have gaps between its marks, so its centre is a mean and needn't be a level. Weight in a distant band can pull a mark far out, and the centre too.", "Densities of states are of both spins, and are converged to about 5%, except beside narrow peaks and in dips. Those at the Fermi level are averaged over about 0.1 eV, so beside a steep edge they take in its tail.", "The rest of the states lies in shells that aren't named, such as most elements' outer s, or in no orbital, as between the atoms. Most metals' empty p shells aren't projected on, so their neighbours' counts and shares take in part of that weight.", "These states are calculated without spin–orbit coupling, which would split Hf 5d, In 5p and Ir 5d."], "values": {"filled_shells": {"Hf 5d": {"electrons_per_atom": 3.0, "centre_eV": -2.66, "lower_mark_eV": -5.8, "upper_mark_eV": -0.5}, "Ir 5d": {"electrons_per_atom": 7.9, "centre_eV": -3.56, "lower_mark_eV": -4.9, "upper_mark_eV": -1.8}, "In 5s": {"electrons_per_atom": 1.1, "centre_eV": -6.64, "lower_mark_eV": -8.9, "upper_mark_eV": -2.9}, "In 5p": {"electrons_per_atom": 2.3, "centre_eV": -3.38, "lower_mark_eV": -7.1, "upper_mark_eV": -1.0}}, "states_at_the_fermi_level_per_eV_per_atom": 0.24, "mean_states_per_eV_per_atom_in_ranges_from_the_fermi_level": {"−1.5 to 0 eV": 0.5, "−0.3 to 0 eV": 0.27, "0 to 0.3 eV": 0.33, "0 to 1.5 eV": 0.62}, "shares_at_the_fermi_level_percent": {"Hf 5d": 52, "Ir 5d": 18, "In 5p": 16, "In 5s": 3, "the rest": 11}, "states_at_the_fermi_level_per_eV_per_atom_of_its_element": {"Hf 5d": 0.27, "Ir 5d": 0.23, "In 5s": 0.019, "In 5p": 0.11}}, "structure": {"cell": {"a": 7.605, "b": 17.437, "c": 3.358}, "sites": [["Hf", "2a", 0, 0, 0], ["Hf", "4g", 0.1404, 0.4197, 0], ["Hf", "4g", 0.2359, 0.7232, 0], ["Ir", "4h", 0.0531, 0.3071, 0.5], ["In", "4h", 0.0562, 0.8519, 0.5], ["In", "4h", 0.1979, 0.5663, 0.5]], "relaxed_in": "r²SCAN", "starting_structure": "a guess, made by putting other elements into another crystal's structure, and relaxing or resizing it with learned potentials"}, "ground_state": {"method": "r²SCAN", "program": "our DFT code", "energy_above_hull_meV_per_atom": 0, "magnetic_order": "none"}, "notes_on_the_results": {"notes": ["Within 1.5 eV of the Fermi level the density of states, per eV and atom and averaged over about 0.1 eV, is highest (0.91) at the upper end of that range. Within 1.5 eV of the Fermi level it is lowest (0.22) at −0.05 eV."]}, "run_times": {"this_property": ["Our DFT code, r²SCAN single point with density of states (22 atoms, 165 k-points, 720-point k-mesh for the density of states): 4.2 min on 16 vCPUs (Intel Xeon)."]}}